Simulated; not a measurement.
{"series": "Na in amorphous films", "what_changes": "the film", "about": "These values are gathered from the members' own records, and the series may have further members that aren't given here. A pair of members is compared in the methods that have both. The methods disagree on it if two put it in opposite orders, each by more than any stated margin, and it's otherwise too close to tell if one is within that margin. Signs are counted likewise. A percentage is null where the mean size is within the margin. Agreement between methods doesn't show that they're right.", "quantities": [{"quantity": "the energy of solution from its own crystal, at the stablest charge with the Fermi level at mid-gap, in eV", "methods_and_checks": ["Plane-wave PAW DFT, at Γ, as means over one to four periodic amorphous cells. The cells were quenched by a learned potential, or built by bond switching with an assumed chemistry and annealed by one, and then relaxed by DFT. r²SCAN found the structures. The other methods are single points at its lowest sites and its one or two highest tops, and may themselves prefer others. DD-PBE0 is PBE0 with 1/ε∞ of exact exchange. The guest is one added atom, and a charge is the whole cell's. No energy of solution was checked against a measurement. Mid-gap is at another absolute energy in each film. A missed site leaves an energy too high, most often for a metal that reacts with the film."], "members": [{"member": "amorphous AlN", "note": "Its charge is +1. r²SCAN's cells give 0.52, -0.09 and 0.10. Some have doubts on their site or state.", "r²SCAN+rVV10": 0.02, "PBEsol": -0.03}, {"member": "amorphous Al₂O₃", "note": "Its charge is +1. r²SCAN's cells give -1.89, -1.35, -1.68 and -1.29.", "r²SCAN": -1.55, "r²SCAN+rVV10": -1.7, "PBEsol": -1.51}, {"member": "amorphous Al₂SiO₅", "note": "Its charge is +1. r²SCAN's cells give -2.33 and -2.42.", "r²SCAN": -2.38, "r²SCAN+rVV10": -2.52}, {"member": "amorphous Al₃O₃N", "note": "Some have doubts on their site or state.", "r²SCAN": -1.03, "r²SCAN+rVV10": -1.18, "PBEsol": -1.08}, {"member": "amorphous As₂Se₃", "note": "Its charge is +1. r²SCAN's cells give -1.85 and -1.92. Some have doubts on their site or state.", "r²SCAN": -1.89, "r²SCAN+rVV10": -1.99, "PBEsol": -1.77}, {"member": "amorphous CaMgSi₂O₆", "note": "Its charge is +1. r²SCAN's cells give -2.14 and -1.57.", "r²SCAN": -1.86, "r²SCAN+rVV10": -2.0, "PBEsol": -1.68}, {"member": "amorphous Ga₂O₃", "note": "Its charge is +1. r²SCAN's cells give -3.28 and -2.96.", "r²SCAN": -3.12, "r²SCAN+rVV10": -3.27, "PBEsol": -2.98}, {"member": "amorphous GeO₂", "r²SCAN+rVV10": -3.48, "PBEsol": -3.21}, {"member": "amorphous GeSe", "r²SCAN": -1.78, "PBEsol": -1.7}, {"member": "amorphous GeSe₂", "note": "Its charge is +1. r²SCAN's cells give -1.81, -1.78 and -1.98. Some have doubts on their site or state.", "r²SCAN": -1.86, "r²SCAN+rVV10": -1.96, "PBEsol": -1.71}, {"member": "amorphous GeS₂", "note": "The search found the cell lower at mid-gap at charge 0, which has no value. Some have doubts on their site or state.", "r²SCAN": -1.86, "r²SCAN+rVV10": -1.94, "PBEsol": -1.77}, {"member": "amorphous Ge₂As₃Se₅", "note": "Its charge is +1. r²SCAN's cells give -1.72 and -1.61. Some have doubts on their site or state.", "r²SCAN": -1.67, "r²SCAN+rVV10": -1.75, "PBEsol": -1.6}, {"member": "amorphous HfAl₂O₅", "note": "Its charge is +1. r²SCAN's cells give -1.73 and -1.62. Some have doubts on their site or state.", "r²SCAN": -1.67, "r²SCAN+rVV10": -1.83, "PBEsol": -1.45}, {"member": "amorphous HfO₂", "note": "Its charge is +1. r²SCAN's cells give -1.01, -1.64, -2.04 and -1.54. Some have doubts on their site or state.", "r²SCAN": -1.56, "r²SCAN+rVV10": -1.7, "PBEsol": -1.48}, {"member": "amorphous HfSiO₄", "note": "Its charge is +1. r²SCAN's cells give -2.92, -2.62 and -2.63. Some have doubts on their site or state.", "r²SCAN": -2.72, "r²SCAN+rVV10": -2.84}, {"member": "amorphous Hf₂Si₂O₅N₂", "note": "Its charge is +1. r²SCAN's cells give -1.78 and -1.80.", "r²SCAN+rVV10": -1.94, "PBEsol": -1.67}, {"member": "amorphous InGaZnO₄", "note": "Its charge is +1. r²SCAN's cells give -2.72, -2.83 and -2.82.", "r²SCAN": -2.79, "r²SCAN+rVV10": -2.94, "PBEsol": -2.71}, {"member": "amorphous In₂O₃", "note": "Its charge is +1. r²SCAN's cells give -2.10 and -2.75.", "r²SCAN+rVV10": -2.58, "PBEsol": -2.4}, {"member": "amorphous LaAlO₃", "note": "Its charge is +1. r²SCAN's cells give -1.21 and -0.86.", "r²SCAN": -1.03, "PBEsol": -0.98}, {"member": "amorphous La₂Hf₂O₇", "note": "Its charge is +1. r²SCAN's cells give -1.24 and -1.18. Some have doubts on their site or state.", "r²SCAN": -1.21, "r²SCAN+rVV10": -1.38, "PBEsol": -1.11}, {"member": "amorphous La₂O₃", "note": "Its charge is +1. r²SCAN's cells give -0.80 and -1.20. Some have doubts on their site or state. Cell 2 partly crystallised and is left out, though other metals' means in this film may include it.", "r²SCAN": -1.0, "PBEsol": -0.98}, {"member": "amorphous La₂Si₂O₇", "note": "Its charge is +1. r²SCAN's cells give -1.98 and -1.80.", "r²SCAN": -1.89, "r²SCAN+rVV10": -2.03, "PBEsol": -1.74}, {"member": "amorphous MgAl₂O₄", "r²SCAN": -1.56, "r²SCAN+rVV10": -1.71, "PBEsol": -1.56}, {"member": "amorphous MgSiO₃", "note": "Its charge is +1. r²SCAN's cells give -2.16 and -2.47. Some have doubts on their site or state.", "r²SCAN": -2.31, "r²SCAN+rVV10": -2.46, "PBEsol": -2.21}, {"member": "amorphous Na₂Si₂O₅", "note": "Its charge is +1. r²SCAN's cells give -1.56 and -1.26.", "r²SCAN": -1.41, "r²SCAN+rVV10": -1.56, "PBEsol": -1.28}, {"member": "amorphous Nb₂O₅", "note": "Its charge is +1. r²SCAN's cells give -3.69 and -3.44.", "r²SCAN": -3.56, "r²SCAN+rVV10": -3.67, "PBEsol": -3.2}, {"member": "amorphous Sc₂O₃", "note": "Its charge is +1. r²SCAN's cells give -0.94 and -1.23.", "r²SCAN": -1.08, "r²SCAN+rVV10": -1.21, "PBEsol": -1.02}, {"member": "amorphous SiBCN with 8% H", "note": "Some have doubts on their site or state.", "r²SCAN+rVV10": -1.38}, {"member": "amorphous SiOCN with 11% H", "note": "Some have doubts on their site or state.", "r²SCAN": -1.39, "r²SCAN+rVV10": -1.52}, {"member": "amorphous SiO₂", "r²SCAN+rVV10": -1.94, "PBEsol": -1.65}, {"member": "amorphous SiO₂ of low density", "note": "Its charge is +1. r²SCAN's cells give -1.63 and -1.71.", "r²SCAN": -1.67, "r²SCAN+rVV10": -1.78, "PBEsol": -1.53}, {"member": "amorphous SiO₂ of ordinary density, built by bond switching", "r²SCAN": -1.81, "r²SCAN+rVV10": -1.95, "PBEsol": -1.66}, {"member": "amorphous SiO₂ with one OH group to six Si", "note": "Its charge is +1. r²SCAN's cells give -2.09, -2.25 and -2.24.", "r²SCAN": -2.19, "r²SCAN+rVV10": -2.34, "PBEsol": -1.99}, {"member": "amorphous SiOₓ with x = 1.5", "note": "Its charge is +1. r²SCAN's cells give -1.18 and -0.84.", "r²SCAN": -1.01, "r²SCAN+rVV10": -1.11}, {"member": "amorphous SiOₓ with x = 1.75", "note": "Its charge is +1. r²SCAN's cells give -1.00 and -1.06.", "r²SCAN": -1.03, "r²SCAN+rVV10": -1.13, "PBEsol": -0.91}, {"member": "amorphous Si₂N₂O", "note": "Its charge is +1. r²SCAN's cells give -1.54, -1.81 and -0.72. Some have doubts on their site or state.", "r²SCAN": -1.35, "r²SCAN+rVV10": -1.51}, {"member": "amorphous Si₃N₄", "note": "Its charge is +1. r²SCAN's cells give -0.96, -0.44, -1.09 and -1.22. Some have doubts on their site or state.", "r²SCAN": -0.93, "r²SCAN+rVV10": -1.06, "PBEsol": -0.87}, {"member": "amorphous Si₄O₅N₂", "note": "Its charge is +1. r²SCAN's cells give -1.62 and -1.29.", "r²SCAN": -1.45, "PBEsol": -1.39}, {"member": "amorphous SrTiO₃", "note": "Its charge is +1. r²SCAN's cells give -1.99 and -1.81.", "r²SCAN": -1.9, "r²SCAN+rVV10": -2.02, "PBEsol": -1.6}, {"member": "amorphous Ta₂O₅", "note": "Its charge is +1. r²SCAN's cells give -3.21, -3.30 and -2.87.", "r²SCAN": -3.13, "r²SCAN+rVV10": -3.25, "PBEsol": -2.85}, {"member": "amorphous Ta₃N₅", "note": "Its charge is +1. r²SCAN's cells give -2.70 and -2.45.", "r²SCAN": -2.57, "r²SCAN+rVV10": -2.73, "PBEsol": -2.52}, {"member": "amorphous TeO₂", "note": "Its charge is +1. r²SCAN's cells give -2.33 and -2.39.", "r²SCAN": -2.36, "r²SCAN+rVV10": -2.49, "PBEsol": -2.28}, {"member": "amorphous TiO₂", "note": "Its charge is +1. r²SCAN's cells give -3.57, -3.56 and -3.03.", "r²SCAN+rVV10": -3.5, "PBEsol": -3.08}, {"member": "amorphous TiSi₂O₆", "note": "Its charge is +1. r²SCAN's cells give -2.97 and -3.22.", "r²SCAN": -3.1, "r²SCAN+rVV10": -3.17, "PBEsol": -2.79}, {"member": "amorphous WO₃", "r²SCAN": -4.59, "r²SCAN+rVV10": -4.63, "PBEsol": -4.23}, {"member": "amorphous Y₂O₃", "note": "Its charge is +1. r²SCAN's cells give -1.22. Some have doubts on their site or state. Cell 1 partly crystallised and is left out, though other metals' means in this film may include it.", "r²SCAN": -1.22, "r²SCAN+rVV10": -1.35, "PBEsol": -1.31}, {"member": "amorphous Y₂Si₂O₇", "note": "Its charge is +1. r²SCAN's cells give -1.95 and -2.05. Some have doubts on their site or state.", "r²SCAN": -2.0, "r²SCAN+rVV10": -2.16, "PBEsol": -1.83}, {"member": "amorphous ZnSnO₃", "note": "Its charge is +1. r²SCAN's cells give -2.53 and -3.16.", "r²SCAN": -2.84, "r²SCAN+rVV10": -2.99, "PBEsol": -2.76}, {"member": "amorphous Zn₂SiO₄", "note": "Its charge is +1. r²SCAN's cells give -2.99 and -3.01. Some have doubts on their site or state.", "r²SCAN": -3.0, "r²SCAN+rVV10": -3.13, "PBEsol": -2.9}, {"member": "amorphous ZrO₂", "note": "Its charge is +1. r²SCAN's cells give -2.12, -2.80 and -2.05.", "r²SCAN": -2.32, "r²SCAN+rVV10": -2.46, "PBEsol": -2.14}, {"member": "amorphous ZrSiO₄", "note": "Its charge is +1. r²SCAN's cells give -2.86 and -2.80.", "r²SCAN": -2.83, "r²SCAN+rVV10": -2.94, "PBEsol": -2.61}, {"member": "amorphous Zr₂Al₂O₇", "r²SCAN": -1.38, "r²SCAN+rVV10": -1.51, "PBEsol": -1.25}, {"member": "amorphous silicon oxycarbide with 9% C and no H", "r²SCAN": -1.76, "r²SCAN+rVV10": -1.87, "PBEsol": -1.67}, {"member": "amorphous sp²-bonded BN", "note": "Some have doubts on their site or state.", "r²SCAN+rVV10": -1.53, "PBEsol": -1.41}, {"member": "borophosphosilicate glass with three B and two P to 14 Si", "r²SCAN": -2.38, "r²SCAN+rVV10": -2.52, "PBEsol": -2.19}, {"member": "borosilicate glass with four B to 15 Si", "note": "Its charge is +1. r²SCAN's cells give -1.53 and -1.85.", "r²SCAN": -1.69, "r²SCAN+rVV10": -1.82, "PBEsol": -1.52}, {"member": "densified amorphous SiO₂", "note": "Its charge is +1. r²SCAN's cells give -1.85 and -2.00.", "r²SCAN": -1.93, "r²SCAN+rVV10": -2.08}, {"member": "fluorosilicate glass (SiOF) with 7% F", "note": "Its charge is +1. r²SCAN's cells give -1.94, -1.95 and -1.84.", "r²SCAN": -1.91, "r²SCAN+rVV10": -2.03, "PBEsol": -1.71}, {"member": "hydrogenated amorphous carbon (a-C:H) with 36% H", "note": "Its charge is +1. r²SCAN's cells give 0.10 and 0.07.", "r²SCAN": 0.08, "r²SCAN+rVV10": -0.03, "PBEsol": 0.14}, {"member": "hydrogenated amorphous silicon carbide (SiC:H) with 42% H", "note": "Its charge is +1. r²SCAN's cells give -0.01, 0.02 and 0.12.", "r²SCAN": 0.05, "r²SCAN+rVV10": -0.06, "PBEsol": 0.08}, {"member": "hydrogenated amorphous silicon carbonitride (SiCN:H) with 21% H", "note": "Its charge is +1. r²SCAN's cells give -0.67 and -0.79. The search found the cell lower at mid-gap at charge 0, which has no value. Some have doubts on their site or state.", "r²SCAN": -0.73, "r²SCAN+rVV10": -0.87, "PBEsol": -0.64}, {"member": "hydrogenated amorphous silicon carbonitride (SiCN:H) with 39% H", "note": "Its charge is +1. r²SCAN's cells give -0.44, -0.17, -0.27 and -0.56. Some have doubts on their site or state.", "r²SCAN": -0.36, "r²SCAN+rVV10": -0.48, "PBEsol": -0.32}, {"member": "hydrogenated amorphous silicon nitride (SiN:H) with 20% H", "note": "Its charge is +1. r²SCAN's cells give -0.81, -1.14, -1.01 and -1.21. Some have doubts on their site or state.", "r²SCAN": -1.04, "r²SCAN+rVV10": -1.2, "PBEsol": -1.01}, {"member": "hydrogenated amorphous silicon, with 10% H", "note": "Its charge is +1. r²SCAN's cells give -1.03, -0.81 and -1.28. Some have doubts on their site or state.", "r²SCAN": -1.04, "r²SCAN+rVV10": -1.14, "PBEsol": -0.87}, {"member": "organosilicate glass (SiCOH) with CH₂ as a quarter of its bridges", "r²SCAN": -1.15, "r²SCAN+rVV10": -1.31, "PBEsol": -1.05}, {"member": "organosilicate glass (SiCOH) with one methyl group to each Si", "note": "Its charge is +1. r²SCAN's cells give -1.46, -0.85 and -1.13.", "r²SCAN": -1.15, "r²SCAN+rVV10": -1.29, "PBEsol": -1.02}, {"member": "organosilicate glass (SiCOH) with one methyl group to three Si", "note": "Its charge is +1. r²SCAN's cells give -1.32, -1.52 and -1.47.", "r²SCAN": -1.44, "r²SCAN+rVV10": -1.57, "PBEsol": -1.29}, {"member": "organosilicate glass (SiCOH) with two methyl groups to three Si", "note": "Its charge is +1. r²SCAN's cells give -1.38, -1.42, -1.33 and -1.41.", "r²SCAN": -1.38, "r²SCAN+rVV10": -1.53, "PBEsol": -1.25}, {"member": "phosphosilicate glass with one P to eight Si", "note": "Its charge is +1. r²SCAN's cells give -2.06, -2.02 and -2.13.", "r²SCAN": -2.07, "r²SCAN+rVV10": -2.2, "PBEsol": -1.9}, {"member": "porous organosilicate glass (SiCOH) with two methyl groups to three Si", "r²SCAN": -1.23, "PBEsol": -1.17}, {"member": "silicon-rich hydrogenated amorphous silicon nitride (SiN:H) with 13% H", "note": "Its charge is +1. r²SCAN's cells give -0.96 and -0.63.", "r²SCAN": -0.8, "r²SCAN+rVV10": -0.93, "PBEsol": -0.78}]}, {"quantity": "the energy of solution from the free atom, at the stablest charge with the Fermi level at mid-gap, in eV", "methods_and_checks": ["Plane-wave PAW DFT, at Γ, as means over one to four periodic amorphous cells. The cells were quenched by a learned potential, or built by bond switching with an assumed chemistry and annealed by one, and then relaxed by DFT. r²SCAN found the structures. The other methods are single points at its lowest sites and its one or two highest tops, and may themselves prefer others. DD-PBE0 is PBE0 with 1/ε∞ of exact exchange. The guest is one added atom, and a charge is the whole cell's. No energy of solution was checked against a measurement. Mid-gap is at another absolute energy in each film. A missed site leaves an energy too high, most often for a metal that reacts with the film."], "members": [{"member": "amorphous AlN", "note": "Its charge is +1. r²SCAN's cells give -0.56, -1.17 and -0.98. Some have doubts on their site or state.", "r²SCAN+rVV10": -1.11, "PBEsol": -1.18, "HSE06": -0.97, "DD-PBE0": -0.97}, {"member": "amorphous Al₂O₃", "note": "Its charge is +1. r²SCAN's cells give -2.97, -2.42, -2.76 and -2.37.", "r²SCAN": -2.63, "r²SCAN+rVV10": -2.84, "PBEsol": -2.66, "HSE06": -2.72, "DD-PBE0": -2.98}, {"member": "amorphous Al₂SiO₅", "note": "Its charge is +1. r²SCAN's cells give -3.41 and -3.50.", "r²SCAN": -3.45, "r²SCAN+rVV10": -3.65, "HSE06": -3.52, "DD-PBE0": -3.85}, {"member": "amorphous Al₃O₃N", "note": "Some have doubts on their site or state.", "r²SCAN": -2.11, "r²SCAN+rVV10": -2.31, "HSE06": -2.15}, {"member": "amorphous As₂Se₃", "note": "Its charge is +1. r²SCAN's cells give -2.93 and -3.00. Some have doubts on their site or state.", "r²SCAN": -2.96, "r²SCAN+rVV10": -3.12, "PBEsol": -2.92, "HSE06": -2.83, "DD-PBE0": -2.76}, {"member": "amorphous CaMgSi₂O₆", "note": "Its charge is +1. r²SCAN's cells give -3.22 and -2.65.", "r²SCAN": -2.93, "r²SCAN+rVV10": -3.13, "PBEsol": -2.83, "HSE06": -2.98, "DD-PBE0": -3.3}, {"member": "amorphous Ga₂O₃", "note": "Its charge is +1. r²SCAN's cells give -4.36 and -4.03.", "r²SCAN": -4.2, "r²SCAN+rVV10": -4.4, "PBEsol": -4.13, "HSE06": -4.18, "DD-PBE0": -4.29}, {"member": "amorphous GeO₂", "r²SCAN+rVV10": -4.61, "PBEsol": -4.36, "HSE06": -4.47, "DD-PBE0": -4.71}, {"member": "amorphous GeSe", "note": "Its charge is +1. r²SCAN's cells give -2.85 and -2.87.", "r²SCAN": -2.86, "r²SCAN+rVV10": -3.01, "PBEsol": -2.85, "HSE06": -2.71, "DD-PBE0": -2.64}, {"member": "amorphous GeSe₂", "note": "Its charge is +1. r²SCAN's cells give -2.89, -2.85 and -3.06. Some have doubts on their site or state.", "r²SCAN": -2.94, "r²SCAN+rVV10": -3.09, "PBEsol": -2.86, "HSE06": -2.77, "DD-PBE0": -2.74}, {"member": "amorphous GeS₂", "note": "Its charge is +1. r²SCAN's cells give -2.93 and -2.96. The search found the cell lower at mid-gap at charge 0, which has no value. Some have doubts on their site or state.", "r²SCAN": -2.94, "r²SCAN+rVV10": -3.08, "PBEsol": -2.92, "HSE06": -2.83, "DD-PBE0": -2.83}, {"member": "amorphous Ge₂As₃Se₅", "note": "Its charge is +1. r²SCAN's cells give -2.80 and -2.69. Some have doubts on their site or state.", "r²SCAN": -2.74, "r²SCAN+rVV10": -2.89, "PBEsol": -2.75, "HSE06": -2.68, "DD-PBE0": -2.59}, {"member": "amorphous HfAl₂O₅", "note": "Its charge is +1. r²SCAN's cells give -2.80 and -2.69. Some have doubts on their site or state.", "r²SCAN": -2.75, "r²SCAN+rVV10": -2.96, "PBEsol": -2.6, "HSE06": -2.75, "DD-PBE0": -2.89}, {"member": "amorphous HfO₂", "note": "Its charge is +1. r²SCAN's cells give -2.09, -2.71, -3.11 and -2.62. Some have doubts on their site or state.", "r²SCAN": -2.63, "r²SCAN+rVV10": -2.84, "PBEsol": -2.64, "HSE06": -2.61, "DD-PBE0": -2.58}, {"member": "amorphous HfSiO₄", "note": "Its charge is +1. r²SCAN's cells give -4.00, -3.70 and -3.71. Some have doubts on their site or state.", "r²SCAN": -3.8, "r²SCAN+rVV10": -3.98, "PBEsol": -3.59, "HSE06": -3.79, "DD-PBE0": -3.94}, {"member": "amorphous Hf₂Si₂O₅N₂", "r²SCAN": -2.87, "r²SCAN+rVV10": -3.07, "PBEsol": -2.83, "HSE06": -2.77, "DD-PBE0": -2.81}, {"member": "amorphous InGaZnO₄", "note": "Its charge is +1. r²SCAN's cells give -3.79, -3.91 and -3.90.", "r²SCAN": -3.87, "r²SCAN+rVV10": -4.07, "PBEsol": -3.86, "HSE06": -3.88, "DD-PBE0": -3.92}, {"member": "amorphous In₂O₃", "note": "Its charge is +1. r²SCAN's cells give -3.18 and -3.83.", "r²SCAN": -3.5, "r²SCAN+rVV10": -3.71, "PBEsol": -3.56, "HSE06": -3.53, "DD-PBE0": -3.54}, {"member": "amorphous LaAlO₃", "note": "Its charge is +1. r²SCAN's cells give -2.29 and -1.93.", "r²SCAN": -2.11, "r²SCAN+rVV10": -2.33, "PBEsol": -2.14, "HSE06": -2.06, "DD-PBE0": -2.15}, {"member": "amorphous La₂Hf₂O₇", "note": "Its charge is +1. r²SCAN's cells give -2.32 and -2.25. Some have doubts on their site or state.", "r²SCAN": -2.29, "r²SCAN+rVV10": -2.51, "PBEsol": -2.26, "DD-PBE0": -2.24}, {"member": "amorphous La₂O₃", "note": "Its charge is +1. r²SCAN's cells give -1.87 and -2.28. Some have doubts on their site or state. Cell 2 partly crystallised and is left out, though other metals' means in this film may include it.", "r²SCAN": -2.08, "r²SCAN+rVV10": -2.29, "PBEsol": -2.13, "HSE06": -2.12, "DD-PBE0": -2.13}, {"member": "amorphous La₂Si₂O₇", "note": "Its charge is +1. r²SCAN's cells give -3.06 and -2.87.", "r²SCAN": -2.97, "r²SCAN+rVV10": -3.17, "PBEsol": -2.89, "HSE06": -2.86, "DD-PBE0": -3.0}, {"member": "amorphous MgAl₂O₄", "note": "Its charge is +1. r²SCAN's cells give -2.24 and -3.03.", "r²SCAN": -2.63, "r²SCAN+rVV10": -2.84, "PBEsol": -2.71, "HSE06": -2.7, "DD-PBE0": -2.92}, {"member": "amorphous MgSiO₃", "note": "Its charge is +1. r²SCAN's cells give -3.24 and -3.55. Some have doubts on their site or state.", "r²SCAN": -3.39, "r²SCAN+rVV10": -3.59, "HSE06": -3.45, "DD-PBE0": -3.72}, {"member": "amorphous Na₂Si₂O₅", "note": "Its charge is +1. r²SCAN's cells give -2.64 and -2.33.", "r²SCAN": -2.49, "r²SCAN+rVV10": -2.69, "HSE06": -2.54, "DD-PBE0": -2.85}, {"member": "amorphous Nb₂O₅", "note": "Its charge is +1. r²SCAN's cells give -4.76 and -4.51.", "r²SCAN": -4.64, "r²SCAN+rVV10": -4.8, "PBEsol": -4.35, "HSE06": -4.58, "DD-PBE0": -4.53}, {"member": "amorphous Sc₂O₃", "note": "Its charge is +1. r²SCAN's cells give -2.01 and -2.30.", "r²SCAN": -2.16, "r²SCAN+rVV10": -2.34, "PBEsol": -2.17, "HSE06": -2.04, "DD-PBE0": -2.04}, {"member": "amorphous SiBCN with 8% H", "note": "Some have doubts on their site or state.", "r²SCAN+rVV10": -2.51, "HSE06": -2.44, "DD-PBE0": -2.47}, {"member": "amorphous SiOCN with 11% H", "note": "Its charge is +1. r²SCAN's cells give -2.55, -2.59 and -2.26. Some have doubts on their site or state.", "r²SCAN": -2.47, "r²SCAN+rVV10": -2.65, "PBEsol": -2.42, "HSE06": -2.49, "DD-PBE0": -2.65}, {"member": "amorphous SiO₂", "note": "Its charge is +1. r²SCAN's cells give -2.85, -2.87, -2.89 and -2.91.", "r²SCAN+rVV10": -3.08, "HSE06": -2.98, "DD-PBE0": -3.39}, {"member": "amorphous SiO₂ of low density", "note": "Its charge is +1. r²SCAN's cells give -2.71 and -2.78.", "r²SCAN": -2.75, "r²SCAN+rVV10": -2.91, "PBEsol": -2.68, "HSE06": -2.9, "DD-PBE0": -3.39}, {"member": "amorphous SiO₂ of ordinary density, built by bond switching", "note": "Its charge is +1. r²SCAN's cells give -2.91 and -2.87.", "r²SCAN": -2.89, "r²SCAN+rVV10": -3.08, "PBEsol": -2.81, "HSE06": -3.0, "DD-PBE0": -3.4}, {"member": "amorphous SiO₂ with one OH group to six Si", "note": "Its charge is +1. r²SCAN's cells give -3.17, -3.33 and -3.31.", "r²SCAN": -3.27, "r²SCAN+rVV10": -3.47, "PBEsol": -3.15, "HSE06": -3.36, "DD-PBE0": -3.8}, {"member": "amorphous SiOₓ with x = 1.5", "note": "Its charge is +1. r²SCAN's cells give -2.26 and -1.92.", "r²SCAN": -2.09, "r²SCAN+rVV10": -2.24, "PBEsol": -2.06, "HSE06": -1.97, "DD-PBE0": -2.05}, {"member": "amorphous SiOₓ with x = 1.75", "note": "Its charge is +1. r²SCAN's cells give -2.08 and -2.14.", "r²SCAN": -2.11, "PBEsol": -2.06, "HSE06": -2.03, "DD-PBE0": -2.18}, {"member": "amorphous Si₂N₂O", "note": "Some have doubts on their site or state.", "r²SCAN+rVV10": -2.65, "PBEsol": -2.52, "HSE06": -2.39, "DD-PBE0": -2.44}, {"member": "amorphous Si₃N₄", "note": "Its charge is +1. r²SCAN's cells give -2.04, -1.52, -2.17 and -2.30. Some have doubts on their site or state.", "r²SCAN": -2.0, "r²SCAN+rVV10": -2.19, "PBEsol": -2.02, "HSE06": -1.99, "DD-PBE0": -2.0}, {"member": "amorphous Si₄O₅N₂", "note": "Its charge is +1. r²SCAN's cells give -2.70 and -2.37.", "r²SCAN": -2.53, "r²SCAN+rVV10": -2.72, "PBEsol": -2.54, "HSE06": -2.53, "DD-PBE0": -2.66}, {"member": "amorphous SrTiO₃", "r²SCAN": -2.98, "r²SCAN+rVV10": -3.16, "PBEsol": -2.75, "HSE06": -2.77}, {"member": "amorphous Ta₂O₅", "note": "Its charge is +1. r²SCAN's cells give -4.28, -4.38 and -3.95.", "r²SCAN": -4.2, "r²SCAN+rVV10": -4.38, "PBEsol": -4.0, "HSE06": -4.15, "DD-PBE0": -4.14}, {"member": "amorphous Ta₃N₅", "note": "Its charge is +1. r²SCAN's cells give -3.78 and -3.53.", "r²SCAN": -3.65, "r²SCAN+rVV10": -3.87, "PBEsol": -3.67, "HSE06": -3.62, "DD-PBE0": -3.46}, {"member": "amorphous TeO₂", "note": "Its charge is +1. r²SCAN's cells give -3.41 and -3.47.", "r²SCAN": -3.44, "r²SCAN+rVV10": -3.62, "PBEsol": -3.43, "HSE06": -3.34, "DD-PBE0": -3.32}, {"member": "amorphous TiO₂", "note": "Its charge is +1. r²SCAN's cells give -4.64, -4.63 and -4.10.", "r²SCAN+rVV10": -4.64, "PBEsol": -4.23, "HSE06": -4.36, "DD-PBE0": -4.25}, {"member": "amorphous TiSi₂O₆", "note": "Its charge is +1. r²SCAN's cells give -4.05 and -4.30.", "r²SCAN": -4.17, "r²SCAN+rVV10": -4.31, "PBEsol": -3.94, "HSE06": -4.1, "DD-PBE0": -4.29}, {"member": "amorphous WO₃", "note": "Its charge is +1. r²SCAN's cells give -5.83 and -5.51.", "r²SCAN": -5.67, "r²SCAN+rVV10": -5.76, "PBEsol": -5.38, "HSE06": -5.75, "DD-PBE0": -5.85}, {"member": "amorphous Y₂O₃", "note": "Its charge is +1. r²SCAN's cells give -2.29. Some have doubts on their site or state. Cell 1 partly crystallised and is left out, though other metals' means in this film may include it.", "r²SCAN": -2.29, "r²SCAN+rVV10": -2.49, "PBEsol": -2.46, "HSE06": -2.42, "DD-PBE0": -2.46}, {"member": "amorphous Y₂Si₂O₇", "note": "Its charge is +1. r²SCAN's cells give -3.03 and -3.12. Some have doubts on their site or state.", "r²SCAN": -3.08, "r²SCAN+rVV10": -3.29, "PBEsol": -2.98, "HSE06": -3.1, "DD-PBE0": -3.27}, {"member": "amorphous ZnSnO₃", "note": "Its charge is +1. r²SCAN's cells give -3.60 and -4.23.", "r²SCAN": -3.92, "r²SCAN+rVV10": -4.12, "PBEsol": -3.92, "HSE06": -3.96, "DD-PBE0": -3.98}, {"member": "amorphous Zn₂SiO₄", "note": "Its charge is +1. r²SCAN's cells give -4.06 and -4.09. Some have doubts on their site or state.", "r²SCAN": -4.08, "r²SCAN+rVV10": -4.26, "PBEsol": -4.06, "HSE06": -4.05, "DD-PBE0": -4.24}, {"member": "amorphous ZrO₂", "note": "Its charge is +1. r²SCAN's cells give -3.20, -3.88 and -3.13.", "r²SCAN": -3.4, "r²SCAN+rVV10": -3.6, "PBEsol": -3.29, "HSE06": -3.35, "DD-PBE0": -3.32}, {"member": "amorphous ZrSiO₄", "note": "Its charge is +1. r²SCAN's cells give -3.93 and -3.88.", "r²SCAN": -3.9, "r²SCAN+rVV10": -4.08, "PBEsol": -3.76, "HSE06": -3.84, "DD-PBE0": -3.92}, {"member": "amorphous Zr₂Al₂O₇", "note": "Its charge is +1. r²SCAN's cells give -2.04 and -2.87.", "r²SCAN": -2.46, "r²SCAN+rVV10": -2.64, "PBEsol": -2.4, "HSE06": -2.47, "DD-PBE0": -2.51}, {"member": "amorphous silicon oxycarbide with 9% C and no H", "note": "Its charge is +1. r²SCAN's cells give -2.95, -2.64 and -2.91.", "r²SCAN": -2.83, "r²SCAN+rVV10": -3.0, "PBEsol": -2.82, "DD-PBE0": -2.94}, {"member": "amorphous sp²-bonded BN", "note": "Some have doubts on their site or state.", "r²SCAN+rVV10": -2.66, "PBEsol": -2.56, "HSE06": -2.63}, {"member": "borophosphosilicate glass with three B and two P to 14 Si", "note": "Its charge is +1. r²SCAN's cells give -3.58 and -3.35.", "r²SCAN": -3.46, "r²SCAN+rVV10": -3.65, "PBEsol": -3.34, "HSE06": -3.58, "DD-PBE0": -4.0}, {"member": "borosilicate glass with four B to 15 Si", "note": "Its charge is +1. r²SCAN's cells give -2.61 and -2.93.", "r²SCAN": -2.77, "r²SCAN+rVV10": -2.95, "PBEsol": -2.68, "HSE06": -2.91, "DD-PBE0": -3.32}, {"member": "densified amorphous SiO₂", "note": "Its charge is +1. r²SCAN's cells give -2.93 and -3.08.", "r²SCAN": -3.0, "r²SCAN+rVV10": -3.21, "PBEsol": -2.94, "HSE06": -3.05, "DD-PBE0": -3.36}, {"member": "fluorosilicate glass (SiOF) with 7% F", "note": "Its charge is +1. r²SCAN's cells give -3.01, -3.03 and -2.91.", "r²SCAN": -2.99, "r²SCAN+rVV10": -3.17, "PBEsol": -2.86, "HSE06": -3.1, "DD-PBE0": -3.56}, {"member": "hydrogenated amorphous carbon (a-C:H) with 36% H", "note": "Its charge is +1. r²SCAN's cells give -0.98 and -1.01.", "r²SCAN": -0.99, "PBEsol": -1.02, "HSE06": -0.78, "DD-PBE0": -0.78}, {"member": "hydrogenated amorphous silicon carbide (SiC:H) with 42% H", "note": "Its charge is +1. r²SCAN's cells give -1.08, -1.05 and -0.96.", "r²SCAN": -1.03, "PBEsol": -1.07, "HSE06": -0.92, "DD-PBE0": -0.92}, {"member": "hydrogenated amorphous silicon carbonitride (SiCN:H) with 21% H", "note": "Its charge is +1. r²SCAN's cells give -1.75 and -1.86. The search found the cell lower at mid-gap at charge 0, which has no value. Some have doubts on their site or state.", "r²SCAN": -1.81, "r²SCAN+rVV10": -2.0, "HSE06": -1.67, "DD-PBE0": -1.68}, {"member": "hydrogenated amorphous silicon carbonitride (SiCN:H) with 39% H", "note": "Its charge is +1. r²SCAN's cells give -1.51, -1.24, -1.35 and -1.63. Some have doubts on their site or state.", "r²SCAN+rVV10": -1.61, "PBEsol": -1.48, "DD-PBE0": -1.48}, {"member": "hydrogenated amorphous silicon nitride (SiN:H) with 20% H", "note": "Its charge is +1. r²SCAN's cells give -1.89, -2.22, -2.08 and -2.28. Some have doubts on their site or state.", "r²SCAN": -2.12, "r²SCAN+rVV10": -2.33, "PBEsol": -2.17, "HSE06": -2.11, "DD-PBE0": -2.16}, {"member": "hydrogenated amorphous silicon, with 10% H", "note": "Some have doubts on their site or state.", "r²SCAN": -2.12, "PBEsol": -2.02, "HSE06": -1.94}, {"member": "organosilicate glass (SiCOH) with CH₂ as a quarter of its bridges", "r²SCAN+rVV10": -2.44, "PBEsol": -2.2, "HSE06": -2.26}, {"member": "organosilicate glass (SiCOH) with one methyl group to each Si", "note": "Its charge is +1. r²SCAN's cells give -2.53, -1.92 and -2.21.", "r²SCAN": -2.22, "r²SCAN+rVV10": -2.42, "PBEsol": -2.17, "HSE06": -2.25, "DD-PBE0": -2.59}, {"member": "organosilicate glass (SiCOH) with one methyl group to three Si", "note": "Its charge is +1. r²SCAN's cells give -2.40, -2.59 and -2.55.", "r²SCAN": -2.52, "r²SCAN+rVV10": -2.7, "PBEsol": -2.45, "HSE06": -2.62, "DD-PBE0": -2.98}, {"member": "organosilicate glass (SiCOH) with two methyl groups to three Si", "r²SCAN": -2.46, "r²SCAN+rVV10": -2.66, "PBEsol": -2.4, "HSE06": -2.54, "DD-PBE0": -2.92}, {"member": "phosphosilicate glass with one P to eight Si", "note": "Its charge is +1. r²SCAN's cells give -3.13, -3.10 and -3.20.", "r²SCAN": -3.15, "r²SCAN+rVV10": -3.33, "PBEsol": -3.06, "HSE06": -3.25, "DD-PBE0": -3.64}, {"member": "porous organosilicate glass (SiCOH) with two methyl groups to three Si", "note": "Its charge is +1. r²SCAN's cells give -2.42, -2.31 and -2.20.", "r²SCAN": -2.31, "r²SCAN+rVV10": -2.47, "PBEsol": -2.32, "HSE06": -2.53, "DD-PBE0": -3.09}, {"member": "silicon-rich hydrogenated amorphous silicon nitride (SiN:H) with 13% H", "note": "Its charge is +1. r²SCAN's cells give -2.04 and -1.71.", "r²SCAN": -1.87, "r²SCAN+rVV10": -2.06, "PBEsol": -1.93, "HSE06": -1.76, "DD-PBE0": -1.77}]}]}